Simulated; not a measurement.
{"property": "binding of a point defect to a dislocation", "host": "Cu", "host_structure": "fcc", "dislocation": "1/2⟨110⟩ edge dislocation", "burgers_vector": "1/2⟨110⟩, 2.52 Å long", "line": "⟨112⟩", "glide_plane": "{111}", "defect": "interstitial Cu", "series": ["Interstitials at the 1/2⟨110⟩ edge dislocation in Cu, by defect", "Interstitial Cu at the dislocations of Cu, by dislocation", "Interstitial Cu at the 1/2⟨110⟩ edge dislocation in fcc elements, by host"], "definition": "The defect's energy in the perfect crystal less that at its best place found at the core, each over the same cell without it, so that a positive value means attraction. The defect is defined by the atoms added and removed, and may take any shape.", "cell": "A periodic cell of 744 atoms, 8.7 Å long along the line, has two straight dislocations of opposite sign. Each lies 22 Å from the nearest other, and the cell was strained to cancel its mean normal stresses across the line, which leaves shear stresses of up to 0.7 GPa. Like dislocations repeat every 39 Å on a glide plane, which makes a split or spread core narrower than a lone one. One dislocation takes the defect.", "method": "Plane-wave PAW DFT in our DFT code, at 0 K, with no vibrations or spin–orbit coupling. Every run has a cutoff of 330 eV (the middle of its fade, and below the program's default for many elements), with our DFT code's larger frozen core for Cu, and Gaussian smearing of 0.25 eV. PBEsol relaxed the structures, at its own lattice. The values in r²SCAN and RPBE are single points on those, scaled to each one's own volume. Each supercell's energy follows our DFT code's search for lower electronic states, magnetic ones included. The reference is a perfect supercell of 288 atoms with the same length along the line. Forces are under 0.02 eV/Å, with the atoms over 10 Å across the line from the defect held, on a 1×1×2 k-mesh that is shifted by a quarter step. Half-shifted meshes of 2×2×7 and 3×3×7 in the two cells, run from the same moments with no new search, change PBEsol's binding by +0.04 eV, which is added to each method's value. They also decide between places within 0.08 eV.", "search": "At the core the learned potential PET-MAD made 80 relaxations, from unlike hollows and other places and from random leaps. DFT relaxed 4 structures: the lowest of those. The perfect crystal was searched likewise, with 1 in DFT.", "known_errors": "This kind of calculation narrowly missed its check against measurements. r²SCAN gave 9 of 13 bindings within a factor of 1.5 (median error 18%), while H in Al, N in Fe, O in Ta and Ag in Al were 36 to 70% too weak. Differences between like cases had 13 of 16 signs right, but a median error of 53%, where 50% was allowed. That covers only the hosts Al, Fe, Ni, Cu, Ag, Ta and W. In a test with embedded-atom potentials, this cell bound a vacancy 16% more strongly in Al and 26% more strongly in Cu than a cell over twice as wide. In 5 DFT repeats, a line at least half as long again changed the binding by 0.015 eV (3%) on average. In 11 random cases, a search twice as wide and from another seed changed none by over 0.03 eV (3%). On nine bindings in Al, Cu, Mo and W, eight of them in smaller cells, r²SCAN in VASP differed by 0.012 eV (2%) on average, and by at most 0.035 eV (9%). On 27 in Al, Nb and Ta it differed by 0.029 eV (4%) on average, and most for Fe, whose moments differed too: by 0.12 eV (14%) in Ta, and by 0.23 eV in Nb, where our DFT code found no binding. In 58 tests of r²SCAN, PBEsol and RPBE on small cells, these settings gave forces within 0.5% of those at 600 eV with the default cores.", "doubts": ["Some of these results are doubtful; see the notes after them."], "binding_energy_eV": {"PBEsol": 1.89, "r²SCAN": 1.85, "RPBE": 1.6}, "agreement": "All find attraction. They span 0.29 eV, or 16% of their mean size.", "by_place": {"about": "PBEsol's binding at each unlike place that it relaxed, on the relaxations' mesh, plus the finer meshes' change of the best place's binding. So the other rows can be 0.1 eV off.", "columns": ["x from the core's middle (Å)", "y", "the clean site's volume (% over the crystal's)", "nearest atoms", "binding (eV)"], "rows": [[-3.5, 1.3, 2.6, "a central Cu with 8 Cu at 2.20–2.51 Å", 1.89], [-3.5, 1.3, 2.4, "10 Cu at 0.89–2.72 Å from the defect's middle", 1.89]]}, "structures_in_PBEsol": {"about": "Of the main states. Atoms are given in Å from the middle of the defect, with z along the line, and at the core y normal to {111}. The crystal's nearest neighbours are 2.52 Å apart. An interstitial's clean site is the six nearest atoms of the clean cell.", "clean_core": {"atoms_unlike_the_crystal's_by_common_neighbour_analysis_in_4.36_ang_of_line": {"bcc": 2, "hcp": 10, "other": 8}}, "at_the_core": {"ang_from_the_core's_middle": 3.8, "side": "away from the extra half-plane (stretched)", "clean_site's_Voronoi_volume_percent_over_the_crystal's": 2.6, "nearest_atoms": "a central Cu with 8 Cu at 2.20–2.51 Å", "host_atoms_that_moved_over_0.3_bonds": 2, "moment_added_to_the_cell_muB": 0.0, "atoms": ["Cu 0.04 0.00 0.13", "Cu -1.14 -0.01 -1.75", "Cu 1.28 0.00 1.95", "Cu 0.95 2.07 -0.61", "Cu -2.22 0.04 0.82", "Cu -1.24 -2.08 0.00", "Cu 1.21 -2.10 0.01", "Cu 2.32 0.01 -0.85", "Cu -0.43 1.99 1.58", "Cu -1.77 2.06 -0.59", "Cu -0.01 -2.10 2.15", "Cu -0.01 -2.11 -2.15", "Cu -0.85 0.00 3.04", "Cu 0.94 0.00 -3.06", "Cu -0.46 2.05 -2.82", "Cu 2.34 2.09 1.66", "Cu -3.49 0.10 -1.35"]}, "in_the_perfect_crystal": {"nearest_atoms": "12 Cu at 1.04–2.82 Å from the defect's middle", "host_atoms_that_moved_over_0.3_bonds": 1, "moment_added_to_the_cell_muB": 0.0, "atoms": ["Cu 0.72 -0.62 0.42", "Cu -0.74 0.64 -0.43", "Cu 1.20 0.00 -2.07", "Cu -1.21 0.01 2.06", "Cu -1.22 -1.97 -0.68", "Cu 1.20 1.99 0.67", "Cu 2.80 0.07 -0.02", "Cu 1.39 0.08 2.43", "Cu -2.81 -0.05 0.01", "Cu -1.41 -0.06 -2.44", "Cu 1.37 -2.31 -0.87", "Cu -0.09 -2.30 1.64", "Cu -1.39 2.33 0.86", "Cu 0.08 2.31 -1.65", "Cu 2.49 -2.04 1.45", "Cu -2.51 2.05 -1.46", "Cu -0.02 -2.07 -2.90", "Cu 0.00 2.09 2.89", "Cu -2.56 -2.06 1.47", "Cu 2.54 2.08 -1.48"]}}, "notes_on_the_results": {"doubts": ["A self-interstitial's strain reaches much farther than those of the solutes on which the cells were tested. A dislocation with an edge component can absorb it as a step of climb, so the value is for one in each cell's length of line."]}, "run_times": ["PBEsol relaxation of the host alone in the dipole's cell, with a search for lower electronic states, in our DFT code (744 atoms): 177 s on one H200.", "a search of a defect's sites and shapes, with the learned potential PET-MAD, 2 runs (288 to 744 atoms): 811 to 1,227 s each on 16 vCPUs (AMD EPYC).", "PBEsol relaxation of the defect in the dipole's cell, with a search for lower electronic states, in our DFT code, 2 runs (745 atoms): 168 to 172 s each on one H200.", "PBEsol relaxation of the defect in the dipole's cell, with a search for lower electronic states, in our DFT code, 2 runs (745 atoms): 170 to 174 s each on one H100.", "PBEsol single point of the host alone in the dipole's cell, on a finer mesh, in our DFT code (744 atoms): 81 s on one H200.", "PBEsol single point of the defect in the dipole's cell, on a finer mesh, in our DFT code (745 atoms): 106 s on one H100.", "PBEsol single point of the defect in the dipole's cell, on a finer mesh, in our DFT code (745 atoms): 80 s on one H200.", "r²SCAN single point of the defect in the dipole's cell, with a search for lower electronic states, in our DFT code (745 atoms): 274 s on one H100.", "r²SCAN single point of the host alone in the dipole's cell, with a search for lower electronic states, in our DFT code (744 atoms): 252 s on one H200.", "RPBE single point of the defect in the dipole's cell, with a search for lower electronic states, in our DFT code (745 atoms): 162 s on one H100.", "RPBE single point of the host alone in the dipole's cell, with a search for lower electronic states, in our DFT code (744 atoms): 149 s on one H200.", "PBEsol relaxation of the host alone in the perfect supercell, with a search for lower electronic states, in our DFT code (288 atoms): 675 s on 16 vCPUs (AMD EPYC).", "PBEsol relaxation of the defect in the perfect supercell, with a search for lower electronic states, in our DFT code (289 atoms): 1,084 s on 16 vCPUs (AMD EPYC).", "PBEsol single point of the host alone in the perfect supercell, on a finer mesh, in our DFT code (288 atoms): 26 s on one H200.", "PBEsol single point of the defect in the perfect supercell, on a finer mesh, in our DFT code (289 atoms): 28 s on one H100.", "r²SCAN single point of the defect in the perfect supercell, with a search for lower electronic states, in our DFT code (289 atoms): 1,824 s on 16 vCPUs (AMD EPYC).", "r²SCAN single point of the host alone in the perfect supercell, with a search for lower electronic states, in our DFT code (288 atoms): 1,146 s on 16 vCPUs (AMD EPYC).", "RPBE single point of the defect in the perfect supercell, with a search for lower electronic states, in our DFT code (289 atoms): 885 s on 16 vCPUs (AMD EPYC).", "RPBE single point of the host alone in the perfect supercell, with a search for lower electronic states, in our DFT code (288 atoms): 707 s on 16 vCPUs (AMD EPYC)."]}